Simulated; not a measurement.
{"material": "Pm-3m VRh₃(111) on I4₁/amd NbBO₄(110)", "family": "metals on semiconductors and insulators", "design": {"substrate": "NbBO4", "film": "VRh3", "fit": 1}, "method": "One abrupt interface between two stoichiometric slabs in vacuum, at 0 K, with the film strained to the substrate. Indices are on the axes of each space group's standard setting. Each crystal was relaxed beforehand in r²SCAN+rVV10 in VASP. The learned potential PET-MAD ranked its faces and endings, and with D3 chose the arrangement, and but for magnetic metals and some other magnets set the film's thinning and inner displacements and each slab's far face, which DFT holds as they are. r²SCAN+rVV10 in our DFT code (PAW, 480 eV, dipole correction) relaxed up to 6 Å on each side of the interface, and the same atoms of each slab alone, for up to three pairs of endings. The values are those of the pair with the highest work of separation less the cost of its two cuts, which is the potential's less what the bare slabs gain in DFT. That pair's bare substrate is then looked up in a table, made once beforehand, of the slabs that this library's calculations relaxed for the same cut of that face. The lowest in the same cell and on the same k-mesh is taken, unless one on another mesh, or in a smaller cell that tiles this one, is clearly lower. Any with more paired anions is passed over. The table's slab is run as it stands, in this cell and on this k-mesh, and here it's 0.08 J/m² lower than the search's own. So the work of separation, the substrate's bare levels and the dipole are that slab's. The bare film is the search's own, and may not be its lowest. The field that carries the joined cell's band edges to the interface is still fitted with the search's own slab. Band edges are those of the unstrained bulk crystals in HSE06, plus any spin–orbit shift, lined up by the atoms' potentials in each slab's middle, and followed to the interface along any field there. The spin–orbit shifts of NbBO₄ are from r²SCAN in VASP.", "check_against_measurements": {"summary": "The barriers were compared with published measurements on 249 pairs, whatever face was measured and with a pair's two barriers related by its measured gap, and were 0.45 eV off for electrons and 0.53 for holes (root mean square), with the largest misses on wide gaps. Their differences between two substrates under one metal beat predicting none, though for electrons only narrowly without the gaps of over 5 eV, but those between two metals on one substrate didn't: they were 0.44 eV off against 0.38, though 70% of those measured at 0.2 eV or more had the right sign. The works were compared with those of 62 pairs, mostly from liquid drops on ceramics or glass and then raised by 28% (the median by which the solid metals' calculated surface energies exceed their liquids' measured surface tensions), and were 0.76 J/m² too high on average, most of all on nitrides, SiC and diamond, and their differences were worse than predicting none (1.04 against 0.54 J/m²). The dipole is unchecked. Where two metals' barriers were calculated to differ by 0.65 eV or more, the measured difference was typically a third of that, so a ranking of metals is the calculation's, and may not hold in real contacts. The 25 electron barriers that were calculated at 0.6 eV or less, with 1.5 eV or more for holes, were 0.5 eV too low on average. About a fifth of the library was added after this comparison: most of its magnets, ordered alloys and semimetals, every crystal of over 24 atoms, and those with Pr, Nd or a noble gas. Eleven electron barriers with those metals, seven of them Cr's, were then 0.77 eV off, or 0.43 without Cr on BN, which was 2.2 eV too low. Three more were stopped unfinished.", "properties": {"electron barrier": {"bar": "missed, with an error in a change of substrate of 0.63 eV, against a bar of 0.40 and 1.31 for predicting no change", "least_change_taken_as_resolved": "0.65 eV"}, "hole barrier": {"bar": "missed, with an error in a change of substrate of 0.80 eV, against a bar of 0.40 and 1.71 for predicting no change", "least_change_taken_as_resolved": "0.8 eV"}}, "failed": {"a barrier's change between two metals on one substrate": "an error of 0.44 eV, against a bar of 0.40 and 0.38 for predicting no change", "work of separation": "an error in a change of 1.04 J/m², against a bar of 0.45 and 0.54 for predicting no change"}}, "known_limit": "Against measurements of liquid metals on crystals with a gap, this method's works of separation did worse than predicting no change. They are those of ideal, clean faces, and can be many times the measured ones, above all on diamond, SiC and nitrides.", "warnings": ["Nothing tests how far the two crystals would react in time, or whether this interface could be grown. Other faces, endings or oxygen contents can give very different values."], "caution": "Some of these results are doubtful; see the notes after them.", "substrate": {"formula": "NbBO4", "space_group": "I4_1/amd", "lattice_lengths_A": [6.216, 6.216, 5.482], "face": "(110)", "cells_in_the_ending": 1, "outer_planes_before_relaxing": "O₂, NbB at 0.8 Å, O₂ at 1.6 Å, O₂ at 2.2 Å", "on_the_relaxed_bare_face": "each element's outermost atom lies at a depth of 0.0 Å for O, 1.4 Å for Nb and 1.6 Å for B", "hse06_gap_eV": 4.3, "r2scan_rvv10_gap_without_spin_orbit_coupling_eV": 3.18, "spin_orbit_coupling_included": true, "bare_ionisation_energy_eV": 10.27, "bare_electron_affinity_eV": 5.97}, "film": {"formula": "VRh3", "space_group": "Pm-3m", "lattice_lengths_A": [3.769, 3.769, 3.769], "face": "(111)", "cells_in_the_ending": 1, "outer_planes_before_relaxing": "VRh₃, VRh₃ at 2.2 Å", "on_the_relaxed_bare_face": "each element's outermost atom lies at a depth of 0.0 Å for Rh and 0.2 Å for V", "note": "The lattice lengths are the unstrained crystal's, and the bare levels the strained film's.", "bare_work_function_eV": 5.22}, "fit": "1 cell of VRh₃(111) on 1 of NbBO₄(110), with [1-10] along [1-1-1], in 24.1 Å² and 72 atoms; the film is strained by +2.8% and −4.8% in the plane and +0.7% along its normal", "values": {"electron_barrier_eV": 0.6, "hole_barrier_eV": 3.7, "work_of_separation_J_per_m2": 2.21, "shortest_distance_across_A": 1.9, "interface_dipole_eV": -1.35}, "standard_errors": {}, "definitions": {"electron_barrier_eV": "The substrate's conduction edge less the Fermi level.", "hole_barrier_eV": "The Fermi level less the substrate's valence edge.", "work_of_separation_J_per_m2": "The energy to part the interface into two relaxed slabs, with the film still strained.", "shortest_distance_across_A": "The shortest distance between an atom of the substrate and one of the film.", "interface_dipole_eV": "How far joining raises the film's levels against the substrate's, from where a common vacuum level puts them."}, "search": ["the learned potential PET-MAD, with D3's dispersion, relaxed 32 placings, and has a work of separation of 2.22 J/m² for this one, against its own bare slabs", "NbBO₄ ends, before relaxing and in one cell of its face, in O₂, NbB at 0.8 Å, O₂ at 1.6 Å, O₂ at 2.2 Å", "VRh₃ ends, before relaxing and in one cell of its face, in VRh₃, VRh₃ at 2.2 Å"], "other_endings": [], "bonding": "shortest distance across 1.90 Å (V–O, the film's atom first); contacts within 1.17 times their covalent radii and 0.7 Å of both atoms' shortest: V–O 4.1 per nm² at 1.90 Å, Rh–O 8.3 per nm² at 2.13–2.17 Å, Rh–Nb 8.3 per nm² at 2.69–3.09 Å", "structure": {"cell_A": [[5.18, 0.0, 0.0], [-2.279, 4.652, 0.0], [0.0, 0.0, 43.2]], "symbols": "O O Nb B O O O O Nb B O O O O Nb B O O O O Nb B O O O O Nb B O O O O Nb B O O O O Nb B O O O O Nb B O O V Rh Rh Rh V Rh Rh Rh V Rh Rh Rh V Rh Rh Rh V Rh Rh Rh V Rh Rh Rh", "substrate_atoms": 48, "positions_from_the_learned_potential_A": [[3.9, 1.04, 6.78], [-0.98, 3.6, 6.77], [2.59, 0.0, 7.75], [4.04, 2.32, 7.52], [2.8, 2.06, 8.38], [0.09, 2.6, 8.4], [1.19, 0.37, 9.1], [1.71, 4.28, 9.11], [1.45, 2.33, 9.86], [5.18, 0.0, 9.89], [-0.15, 1.22, 10.67], [3.06, 3.43, 10.66], [0.47, 3.43, 11.28], [2.43, 1.23, 11.28], [4.04, 2.33, 12.06], [0.31, 4.65, 12.06], [-0.86, 4.25, 12.85], [3.76, 0.4, 12.85], [2.62, 2.72, 13.48], [0.28, 1.93, 13.48], [-2.28, 4.65, 14.26], [1.45, 2.33, 14.26], [1.29, 3.55, 15.05], [1.61, 1.1, 15.05], [4.2, 1.1, 15.67], [-1.3, 3.55, 15.67], [2.59, 0.0, 16.46], [4.04, 2.33, 16.46], [2.87, 1.93, 17.24], [0.03, 2.72, 17.24], [1.17, 0.4, 17.87], [1.73, 4.25, 17.87], [1.45, 2.33, 18.66], [-2.28, 4.65, 18.66], [-0.16, 1.22, 19.45], [3.06, 3.43, 19.45], [0.48, 3.43, 20.08], [2.43, 1.22, 20.08], [-1.14, 2.33, 20.83], [2.59, 0.0, 20.87], [-0.86, 4.25, 21.66], [3.74, 0.4, 21.67], [2.65, 2.7, 22.28], [0.26, 1.94, 22.28], [5.17, 0.0, 23.03], [1.46, 2.3, 23.03], [1.31, 3.5, 23.84], [1.61, 1.09, 23.85], [3.7, 2.85, 36.26], [4.81, 0.5, 36.43], [2.25, 0.54, 36.42], [1.1, 2.89, 36.43], [1.24, 4.38, 34.4], [2.38, 2.06, 34.25], [-0.2, 2.05, 34.27], [-1.34, 4.39, 34.24], [1.1, 1.26, 32.02], [-0.05, 3.57, 32.09], [2.54, 3.57, 32.08], [3.68, 1.25, 32.09], [3.79, 2.74, 30.01], [4.97, 0.43, 29.9], [2.38, 0.48, 29.92], [1.2, 2.78, 29.89], [1.46, 4.43, 27.6], [2.5, 1.99, 27.74], [-0.09, 1.93, 27.73], [-1.17, 4.25, 27.75], [1.2, 1.09, 25.72], [0.2, 3.53, 25.63], [2.77, 3.61, 25.51], [3.87, 1.26, 25.51]], "relaxed_positions_A": [[3.9, 1.04, 6.78], [-0.98, 3.6, 6.77], [2.59, 0.0, 7.75], [4.04, 2.32, 7.52], [2.8, 2.06, 8.38], [0.09, 2.6, 8.4], [1.19, 0.37, 9.1], [1.71, 4.28, 9.11], [1.45, 2.33, 9.86], [5.18, 0.0, 9.89], [-0.15, 1.22, 10.67], [3.06, 3.43, 10.66], [0.47, 3.43, 11.28], [2.43, 1.23, 11.28], [4.04, 2.33, 12.06], [0.31, 4.65, 12.06], [-0.86, 4.25, 12.85], [3.76, 0.4, 12.85], [2.62, 2.72, 13.48], [0.28, 1.93, 13.48], [-2.28, 4.65, 14.26], [1.45, 2.33, 14.26], [1.29, 3.55, 15.05], [1.61, 1.1, 15.05], [4.2, 1.1, 15.67], [-1.3, 3.55, 15.67], [2.59, 0.0, 16.46], [4.04, 2.33, 16.46], [2.87, 1.93, 17.24], [0.03, 2.72, 17.24], [1.17, 0.4, 17.87], [1.73, 4.25, 17.87], [1.45, 2.33, 18.66], [-2.28, 4.65, 18.66], [-0.16, 1.23, 19.45], [3.06, 3.43, 19.44], [0.48, 3.43, 20.08], [2.43, 1.23, 20.07], [-1.14, 2.33, 20.85], [2.59, 0.0, 20.86], [-0.85, 4.26, 21.65], [3.74, 0.42, 21.67], [2.64, 2.71, 22.27], [0.25, 1.95, 22.3], [5.17, 0.01, 23.03], [1.46, 2.31, 23.03], [1.33, 3.51, 23.86], [1.62, 1.1, 23.84], [3.69, 2.82, 36.29], [4.79, 0.47, 36.45], [2.23, 0.51, 36.44], [1.08, 2.86, 36.45], [1.22, 4.35, 34.42], [2.36, 2.03, 34.27], [-0.22, 2.02, 34.29], [-1.36, 4.36, 34.27], [1.08, 1.23, 32.04], [-0.07, 3.54, 32.11], [2.52, 3.54, 32.1], [3.67, 1.22, 32.11], [3.77, 2.71, 30.02], [4.95, 0.4, 29.92], [2.36, 0.44, 29.93], [1.19, 2.75, 29.91], [1.43, 4.41, 27.65], [2.49, 1.97, 27.74], [-0.11, 1.91, 27.74], [-1.2, 4.26, 27.74], [1.16, 1.05, 25.69], [0.2, 3.51, 25.67], [2.77, 3.59, 25.49], [3.85, 1.23, 25.54]], "largest_force_eV_per_A": 0.052}, "notes_on_the_results": {"warnings": ["Alone, the slab of NbBO₄ has rearranged, moving an atom of O by 1.3 Å. Its bare levels are that slab's, and the work is measured against it.", "The method joins the film to the table's slab again only where under 0.5 J/m² of work is left, so this joined cell is the search's own, and may not be the lowest. A lower one would have a higher work, and could have another line-up and dipole.", "The comparison with measurements had each search's own bare slabs and joined cell, so it doesn't test a work that is found this way."]}, "run_times": ["structure search with the learned potential PET-MAD and D3 (72 atoms): 158 s on 16 vCPUs (Intel Xeon).", "r²SCAN+rVV10 potentials and edges of a bulk crystal in our DFT code (12 atoms): 6 s on 16 vCPUs (AMD EPYC).", "HSE06 band edges of a bulk crystal in our DFT code (12 atoms): 11 s on 16 vCPUs (AMD EPYC).", "r²SCAN+rVV10 relaxation of a slab in our DFT code, 3 runs (24 to 72 atoms): 59 to 152 s each on 16 vCPUs (Intel Xeon).", "r²SCAN+rVV10 single point of a slab in our DFT code, 3 runs (24 to 72 atoms): 43 to 307 s each on 16 vCPUs (Intel Xeon).", "r²SCAN+rVV10 single point of the table's slab in our DFT code (48 atoms): 86 s on 16 vCPUs (Intel Xeon).", "HSE06 band edges of NbBO₄, at listed points and over the zone, in our DFT code (12 atoms): 21 s on 16 vCPUs (AMD EPYC)."]}